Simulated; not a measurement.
{"material": "I23 Bi₁₂GeO₂₀(100) on Pbca HfO₂(001)", "family": "junctions of semiconductors and insulators", "design": {"substrate": "HfO2 Pbca", "film": "Bi12GeO20", "fit": 1}, "method": "One abrupt interface between two stoichiometric slabs in vacuum, at 0 K, with the film strained to the substrate. Indices are on the axes of each space group's standard setting. Each crystal was relaxed beforehand in r²SCAN+rVV10 in VASP. The learned potential PET-MAD ranked its faces and endings, and with D3 chose the arrangement, and but for magnetic metals and some other magnets set the film's thinning and inner displacements and each slab's far face, which DFT holds as they are. r²SCAN+rVV10 in our DFT code (PAW, 480 eV, dipole correction) relaxed up to 6 Å on each side of the interface, and the same atoms of each slab alone, for up to three pairs of endings. The values are those of the pair with the highest work of separation less the cost of its two cuts, which is the potential's less what the bare slabs gain in DFT. Band edges are those of the unstrained bulk crystals in HSE06, plus any spin–orbit shift, lined up by the atoms' potentials in each slab's middle, and followed to the interface along any field there. The spin–orbit shifts of Bi₁₂GeO₂₀ are HSE06's own, on that build. They're how far the whole zone's edges move, against the mean potential, when the coupling is turned on. The spin–orbit shifts of HfO₂ are from r²SCAN in VASP.", "check_against_measurements": {"summary": "The valence offsets were compared with published measurements on 103 pairs, whatever face was measured, and the conduction offsets on 40, many of them derived from measured gaps. They were 0.91 and 0.93 eV off (root mean square). Half of the valence offsets were within 0.38 eV, but 19 missed by over 1 eV, and the worst by 3.9 eV. Sorted afterwards, those with a face that is said to be made neutral by a partly filled plane, or with a warning of a field, did no better than predicting no change, and those with a gap of over 6 eV were about 1.2 eV off. The work and the dipole are unchecked. About a fifth of the library was added after this comparison: most of its magnets, ordered alloys and semimetals, every crystal of over 24 atoms, and those with Pr, Nd or a noble gas.", "properties": {"valence offset": {"bar": "missed, with a mean error in a change of 0.92 eV, against a bar of 0.35 and 1.76 for predicting no change", "least_change_taken_as_resolved": "0.95 eV"}, "conduction offset": {"bar": "missed, with a mean error in a change of 0.70 eV, against a bar of 0.35 and 1.42 for predicting no change", "least_change_taken_as_resolved": "0.95 eV"}}}, "warnings": ["Only those faces of Bi₁₂GeO₂₀ that have small cells were tried, so it may have one of lower energy.", "Nothing tests how far the two crystals would react in time, or whether this interface could be grown. Other faces, endings or oxygen contents can give very different values."], "caution": "Some of these results are doubtful; see the notes after them.", "substrate": {"formula": "HfO2", "space_group": "Pbca", "lattice_lengths_A": [5.037, 9.968, 5.214], "face": "(001)", "cells_in_the_ending": 1, "outer_planes_before_relaxing": "O₂, O₂ at 0.6 Å, Hf₂ at 1.1 Å, Hf₂ at 1.4 Å (the cut goes through a plane of O₄, and leaves it partly filled, with O₂)", "on_the_relaxed_bare_face": "each element's outermost atom lies at a depth of 0.0 Å for O and 1.0 Å for Hf", "hse06_gap_eV": 5.99, "r2scan_rvv10_gap_without_spin_orbit_coupling_eV": 4.88, "spin_orbit_coupling_included": true, "bare_ionisation_energy_eV": 9.2, "bare_electron_affinity_eV": 3.21}, "film": {"formula": "Bi12GeO20", "space_group": "I23", "lattice_lengths_A": [10.113, 10.113, 10.113], "face": "(100)", "cells_in_the_ending": 1, "outer_planes_before_relaxing": "O₂, Bi₄O₂ at 0.5 Å, O₄ at 1.2 Å, Bi₄O₂ at 1.8 Å", "on_the_relaxed_bare_face": "each element's outermost atom lies at a depth of 0.0 Å for Bi, 0.3 Å for O and 3.9 Å for Ge", "note": "The lattice lengths are the unstrained crystal's, and the bare levels the strained film's.", "hse06_gap_eV": 3.22, "r2scan_rvv10_gap_without_spin_orbit_coupling_eV": 2.82, "spin_orbit_coupling_included": true, "bare_ionisation_energy_eV": 5.68, "bare_electron_affinity_eV": 2.46}, "fit": "1 cell of Bi₁₂GeO₂₀(100) on 2 of HfO₂(001), with [010] along [010], in 100.4 Å² and 300 atoms; the film is strained by −0.4% and −1.4% in the plane and +0.6% along its normal", "values": {"valence_offset_eV": 1.08, "conduction_offset_eV": -1.7, "work_of_separation_J_per_m2": 1.6, "shortest_distance_across_A": 2.01, "interface_dipole_eV": -2.45, "alignment": "straddling (type I), with the lower conduction edge in Bi₁₂GeO₂₀ and the higher valence edge in Bi₁₂GeO₂₀"}, "standard_errors": {}, "definitions": {"valence_offset_eV": "The film's valence edge less the substrate's.", "conduction_offset_eV": "The film's conduction edge less the substrate's.", "work_of_separation_J_per_m2": "The energy to part the interface into two relaxed slabs, with the film still strained.", "shortest_distance_across_A": "The shortest distance between an atom of the substrate and one of the film.", "interface_dipole_eV": "How far joining raises the film's levels against the substrate's, from where a common vacuum level puts them."}, "search": ["the learned potential PET-MAD, with D3's dispersion, relaxed 32 placings of 2 pairs of endings, and has a work of separation of 1.54 J/m² for this one", "HfO₂ ends, before relaxing and in one cell of its face, in O₂, O₂ at 0.6 Å, Hf₂ at 1.1 Å, Hf₂ at 1.4 Å (the cut goes through a plane of O₄, and leaves it partly filled, with O₂)", "Bi₁₂GeO₂₀ ends, before relaxing and in one cell of its face, in O₂, Bi₄O₂ at 0.5 Å, O₄ at 1.2 Å, Bi₄O₂ at 1.8 Å", "Bi₁₂GeO₂₀ is chiral, and the search may have laid it in either hand"], "other_endings": ["in the same DFT with Bi₁₂GeO₂₀ ending in O₂, Bi₂GeO₄ at 1.0 Å, Bi₂ at 1.2 Å, O₂ at 2.0 Å, which ranks 0.59 J/m² behind: valence offset +1.37 eV, conduction offset −1.41 eV, dipole −1.15 eV and work of separation 1.08 J/m², with a bare ionisation energy of 6.68 eV for Bi₁₂GeO₂₀ and Ge–O nearest across (its joined cell's furthest atom, of O, moved 0.91 Å)"], "bonding": "shortest distance across 2.01 Å (O–Hf, the film's atom first); contacts within 1.17 times their covalent radii and 0.7 Å of both atoms' shortest: O–Hf 7.0 per nm² at 2.01–2.51 Å, Bi–O 4.0 per nm² at 2.12–2.44 Å", "structure": {"cell_A": [[0.0, 9.968, 0.0], [-10.074, 0.0, 0.0], [0.0, 0.0, 51.84]], "symbols": "O O O O Hf Hf Hf Hf O O O O O O O O Hf Hf Hf Hf O O O O O O O O Hf Hf Hf Hf O O O O O O O O Hf Hf Hf Hf O O O O O O O O Hf Hf Hf Hf O O O O O O O O Hf Hf Hf Hf O O O O O O O O Hf Hf Hf Hf O O O O O O O O Hf Hf Hf Hf O O O O O O O O Hf Hf Hf Hf O O O O O O O O Hf Hf Hf Hf O O O O O O O O Hf Hf Hf Hf O O O O O O O O Hf Hf Hf Hf O O O O O O O O Hf Hf Hf Hf O O O O O O O O Hf Hf Hf Hf O O O O O O Bi Bi O O Ge O O Bi Bi O O O O Bi Bi Bi Bi O O O O O O O O Bi Bi Bi Bi O O O O Bi Bi O O Ge O O Bi Bi O O O O Bi Bi Bi Bi O O O O O O O O Bi Bi Bi Bi O O O O Bi Bi O O Ge O O Bi Bi O O O O Bi Bi Bi Bi O O O O O O O O Bi Bi Bi Bi O O O O Bi Bi O O Ge O O Bi Bi O O O O Bi Bi Bi Bi O O O O O O O O Bi Bi Bi Bi O O", "substrate_atoms": 168, "positions_from_the_learned_potential_A": [[-2.42, 4.96, 6.59], [-0.1, 9.94, 6.59], [-2.82, 7.79, 6.85], [-4.73, 2.81, 6.85], [-1.25, 3.78, 7.61], [-1.27, 8.76, 7.61], [-3.48, 6.2, 7.79], [-4.07, 1.21, 7.79], [-2.14, 2.09, 8.19], [-0.37, 7.07, 8.19], [-2.44, 4.78, 9.09], [-5.11, 9.77, 9.09], [-9.98, 4.8, 8.91], [-2.61, 9.78, 8.91], [-4.61, 2.19, 9.55], [-2.94, 7.17, 9.55], [-1.17, 6.12, 10.06], [-1.35, 1.14, 10.06], [-3.74, 3.84, 10.45], [-3.81, 8.82, 10.45], [-0.59, 7.86, 10.94], [-1.93, 2.87, 10.94], [-4.99, 5.19, 11.49], [-2.56, 0.21, 11.49], [-2.47, 5.25, 11.66], [-0.05, 0.27, 11.66], [-3.18, 7.89, 12.24], [-4.37, 2.9, 12.24], [-1.23, 3.84, 12.7], [-1.29, 8.82, 12.7], [-3.81, 6.13, 13.07], [-3.75, 1.15, 13.07], [-1.86, 2.08, 13.53], [-0.66, 7.07, 13.53], [-2.53, 4.75, 14.13], [-5.02, 9.73, 14.13], [-0.01, 4.75, 14.25], [-2.51, 9.73, 14.25], [-4.37, 2.08, 14.85], [-3.18, 7.07, 14.85], [-1.29, 6.13, 15.31], [-1.23, 1.15, 15.31], [-3.75, 3.84, 15.68], [-3.81, 8.82, 15.68], [-0.66, 7.89, 16.14], [-1.86, 2.9, 16.14], [-5.02, 5.22, 16.74], [-2.53, 0.23, 16.74], [-2.51, 5.22, 16.86], [-0.01, 0.23, 16.86], [-3.18, 7.89, 17.46], [-4.37, 2.9, 17.46], [-1.23, 3.84, 17.92], [-1.29, 8.82, 17.92], [-3.81, 6.13, 18.28], [-3.75, 1.15, 18.28], [-1.86, 2.08, 18.75], [-0.66, 7.07, 18.75], [-2.57, 4.71, 19.33], [-5.01, 9.72, 19.34], [-0.03, 4.77, 19.53], [-2.49, 9.73, 19.47], [-4.41, 2.09, 20.05], [-3.12, 7.09, 20.01], [-1.32, 6.15, 20.53], [-1.2, 1.11, 20.51], [-3.87, 3.83, 20.92], [-3.76, 8.8, 20.92], [-0.4, 7.73, 21.5], [-1.99, 2.8, 21.4], [-5.12, 5.22, 21.97], [-2.46, 0.21, 21.98], [-2.61, 5.16, 21.94], [-10.03, 0.2, 22.03], [-2.89, 7.76, 22.61], [-4.44, 2.91, 22.78], [-1.41, 3.8, 23.04], [-1.19, 8.88, 23.21], [-3.95, 6.15, 23.39], [-3.68, 1.13, 23.41], [-2.07, 2.29, 24.24], [-0.23, 7.38, 24.26], [-2.35, 5.19, 24.42], [-5.17, 0.38, 24.51], [-7.45, 4.96, 6.59], [-5.14, 9.94, 6.59], [-7.86, 7.79, 6.85], [-9.77, 2.81, 6.85], [-6.29, 3.78, 7.61], [-6.31, 8.76, 7.61], [-8.52, 6.2, 7.79], [-9.11, 1.21, 7.79], [-7.18, 2.09, 8.19], [-5.41, 7.07, 8.19], [-7.48, 4.78, 9.09], [-0.08, 9.77, 9.09], [-4.94, 4.8, 8.91], [-7.64, 9.78, 8.91], [-9.65, 2.19, 9.55], [-7.98, 7.17, 9.55], [-6.2, 6.12, 10.06], [-6.39, 1.14, 10.06], [-8.78, 3.84, 10.45], [-8.85, 8.82, 10.45], [-5.63, 7.86, 10.94], [-6.97, 2.87, 10.94], [-10.03, 5.19, 11.49], [-7.6, 0.21, 11.49], [-7.5, 5.25, 11.66], [-5.09, 0.27, 11.66], [-8.22, 7.89, 12.24], [-9.41, 2.9, 12.24], [-6.27, 3.84, 12.7], [-6.33, 8.82, 12.7], [-8.84, 6.13, 13.07], [-8.79, 1.15, 13.07], [-6.89, 2.08, 13.53], [-5.7, 7.07, 13.53], [-7.57, 4.75, 14.13], [-10.06, 9.73, 14.13], [-5.05, 4.75, 14.25], [-7.54, 9.73, 14.25], [-9.41, 2.08, 14.85], [-8.22, 7.07, 14.85], [-6.33, 6.13, 15.31], [-6.27, 1.15, 15.31], [-8.79, 3.84, 15.68], [-8.84, 8.82, 15.68], [-5.7, 7.89, 16.14], [-6.89, 2.9, 16.14], [-10.06, 5.22, 16.74], [-7.57, 0.23, 16.74], [-7.54, 5.22, 16.86], [-5.05, 0.23, 16.86], [-8.22, 7.89, 17.46], [-9.41, 2.9, 17.46], [-6.27, 3.84, 17.92], [-6.33, 8.82, 17.92], [-8.84, 6.13, 18.28], [-8.79, 1.15, 18.28], [-6.89, 2.08, 18.75], [-5.7, 7.07, 18.75], [-7.61, 4.72, 19.33], [-10.04, 9.71, 19.34], [-5.08, 4.77, 19.49], [-7.52, 9.77, 19.49], [-9.43, 2.09, 20.07], [-8.18, 7.12, 20.01], [-6.36, 6.17, 20.52], [-6.26, 1.19, 20.54], [-8.8, 3.81, 20.94], [-8.77, 8.87, 20.93], [-5.53, 7.83, 21.41], [-6.97, 2.89, 21.45], [-0.09, 5.18, 22.06], [-7.52, 0.31, 22.01], [-7.62, 5.22, 21.96], [-4.99, 0.22, 22.03], [-7.9, 7.84, 22.56], [-9.61, 2.88, 22.81], [-6.46, 3.99, 23.33], [-6.2, 8.92, 23.2], [-8.92, 6.32, 23.26], [-8.65, 1.21, 23.61], [-7.16, 2.39, 24.21], [-5.09, 7.61, 24.18], [-7.91, 5.15, 24.48], [-0.1, 0.16, 24.51], [-7.94, 4.89, 45.25], [-5.67, 2.89, 45.25], [-8.32, 0.7, 44.02], [-5.29, 7.07, 44.02], [-0.62, 6.09, 44.34], [-2.91, 1.68, 44.33], [-6.8, 3.89, 44.41], [-3.46, 6.18, 43.85], [-0.07, 1.59, 43.85], [-4.82, 1.04, 44.42], [-8.78, 6.74, 44.42], [-7.72, 2.8, 43.33], [-5.89, 4.97, 43.33], [-4.33, 8.94, 43.16], [-9.27, 8.81, 43.16], [-3.51, 3.79, 42.7], [-0.02, 3.98, 42.7], [-1.89, 7.08, 42.75], [-1.64, 0.69, 42.75], [-4.89, 1.85, 42.44], [-8.71, 5.92, 42.44], [-7.3, 0.41, 42.08], [-6.31, 7.37, 42.09], [-1.84, 2.58, 41.82], [-1.69, 5.2, 41.82], [-10.03, 0.67, 41.13], [-3.58, 7.11, 41.13], [-6.97, 5.57, 41.15], [-6.63, 2.22, 41.15], [-8.78, 8.94, 41.1], [-4.82, 8.8, 41.1], [-9.26, 3.74, 40.75], [-4.34, 4.04, 40.74], [-2.85, 9.87, 40.34], [-0.69, 7.88, 40.33], [-3.52, 5.69, 39.49], [-0.01, 2.09, 39.49], [-5.46, 1.36, 39.47], [-8.15, 6.42, 39.47], [-1.77, 8.87, 39.34], [-8.15, 1.36, 39.21], [-5.46, 6.42, 39.21], [-0.01, 5.69, 39.19], [-3.52, 2.09, 39.19], [-2.78, 7.86, 38.31], [-0.75, 9.89, 38.31], [-9.28, 4.0, 37.98], [-4.33, 3.78, 37.98], [-8.62, 8.74, 37.56], [-4.99, 9.01, 37.56], [-6.96, 2.16, 37.51], [-6.64, 5.62, 37.51], [-9.87, 6.92, 37.35], [-3.74, 0.87, 37.35], [-1.89, 5.22, 36.83], [-1.64, 2.56, 36.83], [-6.93, 7.55, 36.76], [-6.68, 0.23, 36.76], [-4.83, 5.85, 36.24], [-8.77, 1.93, 36.24], [-1.93, 0.64, 36.08], [-1.61, 7.14, 36.08], [-3.58, 4.02, 36.04], [-10.02, 3.76, 36.04], [-4.24, 8.76, 35.61], [-9.37, 8.99, 35.62], [-7.82, 4.91, 35.28], [-5.79, 2.87, 35.28], [-8.56, 0.7, 34.4], [-5.05, 7.08, 34.4], [-0.42, 6.34, 34.38], [-3.11, 1.44, 34.38], [-6.8, 3.89, 34.25], [-3.11, 6.34, 34.13], [-0.42, 1.44, 34.12], [-5.05, 0.7, 34.1], [-8.56, 7.08, 34.1], [-7.82, 2.87, 33.22], [-5.79, 4.91, 33.22], [-4.24, 8.99, 32.89], [-9.37, 8.76, 32.89], [-3.58, 3.76, 32.47], [-10.02, 4.02, 32.47], [-1.93, 7.14, 32.42], [-1.61, 0.64, 32.42], [-4.83, 1.93, 32.26], [-8.77, 5.85, 32.26], [-6.93, 0.23, 31.74], [-6.68, 7.55, 31.74], [-1.89, 2.56, 31.68], [-1.64, 5.22, 31.68], [-9.87, 0.87, 31.16], [-3.74, 6.92, 31.16], [-6.96, 5.62, 31.0], [-6.64, 2.16, 31.0], [-8.62, 9.01, 30.95], [-4.99, 8.74, 30.95], [-9.24, 3.79, 30.54], [-4.36, 4.0, 30.57], [-2.67, 9.86, 30.26], [-0.69, 7.74, 30.13], [-3.56, 5.61, 29.26], [-0.08, 2.07, 29.4], [-5.56, 1.34, 29.33], [-8.09, 6.41, 29.18], [-1.68, 8.89, 29.2], [-8.19, 1.52, 29.01], [-5.44, 6.51, 29.03], [-10.03, 5.67, 29.11], [-3.68, 2.1, 29.0], [-2.69, 7.99, 28.09], [-0.58, 9.92, 28.24], [-8.77, 4.24, 27.69], [-4.65, 3.76, 27.98], [-8.5, 8.86, 26.34], [-4.84, 9.28, 26.34], [-7.15, 2.09, 27.29], [-6.61, 5.73, 27.37], [-0.3, 6.31, 27.0], [-3.81, 1.1, 27.02], [-3.56, 5.75, 26.81], [-1.54, 3.37, 27.01], [-7.0, 7.46, 26.39], [-6.8, 0.02, 27.1], [-5.17, 4.89, 24.63], [-9.12, 1.95, 26.04], [-1.42, 1.03, 26.05], [-2.04, 7.09, 26.15], [-3.66, 3.83, 26.0], [-9.85, 4.05, 25.94], [-2.61, 9.63, 24.63], [-7.66, 9.49, 24.54]], "relaxed_positions_A": [[-2.42, 4.96, 6.59], [-0.1, 9.94, 6.59], [-2.82, 7.79, 6.85], [-4.73, 2.81, 6.85], [-1.25, 3.78, 7.61], [-1.27, 8.76, 7.61], [-3.48, 6.2, 7.79], [-4.07, 1.21, 7.79], [-2.14, 2.09, 8.19], [-0.37, 7.07, 8.19], [-2.44, 4.78, 9.09], [-5.11, 9.77, 9.09], [-9.98, 4.8, 8.91], [-2.61, 9.78, 8.91], [-4.61, 2.19, 9.55], [-2.94, 7.17, 9.55], [-1.17, 6.12, 10.06], [-1.35, 1.14, 10.06], [-3.74, 3.84, 10.45], [-3.81, 8.82, 10.45], [-0.59, 7.86, 10.94], [-1.93, 2.87, 10.94], [-4.99, 5.19, 11.49], [-2.56, 0.21, 11.49], [-2.47, 5.25, 11.66], [-0.05, 0.27, 11.66], [-3.18, 7.89, 12.24], [-4.37, 2.9, 12.24], [-1.23, 3.84, 12.7], [-1.29, 8.82, 12.7], [-3.81, 6.13, 13.07], [-3.75, 1.15, 13.07], [-1.86, 2.08, 13.53], [-0.66, 7.07, 13.53], [-2.53, 4.75, 14.13], [-5.02, 9.73, 14.13], [-0.01, 4.75, 14.25], [-2.51, 9.73, 14.25], [-4.37, 2.08, 14.85], [-3.18, 7.07, 14.85], [-1.29, 6.13, 15.31], [-1.23, 1.15, 15.31], [-3.75, 3.84, 15.68], [-3.81, 8.82, 15.68], [-0.66, 7.89, 16.14], [-1.86, 2.9, 16.14], [-5.02, 5.22, 16.74], [-2.53, 0.23, 16.74], [-2.51, 5.22, 16.86], [-0.01, 0.23, 16.86], [-3.18, 7.89, 17.46], [-4.37, 2.9, 17.46], [-1.23, 3.84, 17.92], [-1.29, 8.82, 17.92], [-3.81, 6.13, 18.28], [-3.75, 1.15, 18.28], [-1.86, 2.08, 18.75], [-0.66, 7.07, 18.75], [-2.57, 4.71, 19.33], [-5.0, 9.71, 19.34], [-0.04, 4.76, 19.53], [-2.48, 9.73, 19.48], [-4.4, 2.08, 20.05], [-3.13, 7.08, 20.01], [-1.32, 6.15, 20.54], [-1.2, 1.12, 20.52], [-3.88, 3.83, 20.91], [-3.75, 8.79, 20.91], [-0.4, 7.73, 21.5], [-2.0, 2.8, 21.4], [-5.13, 5.24, 21.96], [-2.47, 0.23, 21.97], [-2.62, 5.17, 21.93], [-10.03, 0.21, 22.03], [-2.9, 7.77, 22.59], [-4.43, 2.93, 22.77], [-1.43, 3.8, 23.04], [-1.19, 8.9, 23.21], [-3.96, 6.15, 23.39], [-3.69, 1.15, 23.4], [-2.1, 2.3, 24.26], [-0.26, 7.38, 24.25], [-2.36, 5.19, 24.42], [-5.17, 0.41, 24.54], [-7.45, 4.96, 6.59], [-5.14, 9.94, 6.59], [-7.86, 7.79, 6.85], [-9.77, 2.81, 6.85], [-6.29, 3.78, 7.61], [-6.31, 8.76, 7.61], [-8.52, 6.2, 7.79], [-9.11, 1.21, 7.79], [-7.18, 2.09, 8.19], [-5.41, 7.07, 8.19], [-7.48, 4.78, 9.09], [-0.08, 9.77, 9.09], [-4.94, 4.8, 8.91], [-7.64, 9.78, 8.91], [-9.65, 2.19, 9.55], [-7.98, 7.17, 9.55], [-6.2, 6.12, 10.06], [-6.39, 1.14, 10.06], [-8.78, 3.84, 10.45], [-8.85, 8.82, 10.45], [-5.63, 7.86, 10.94], [-6.97, 2.87, 10.94], [-10.03, 5.19, 11.49], [-7.6, 0.21, 11.49], [-7.5, 5.25, 11.66], [-5.09, 0.27, 11.66], [-8.22, 7.89, 12.24], [-9.41, 2.9, 12.24], [-6.27, 3.84, 12.7], [-6.33, 8.82, 12.7], [-8.84, 6.13, 13.07], [-8.79, 1.15, 13.07], [-6.89, 2.08, 13.53], [-5.7, 7.07, 13.53], [-7.57, 4.75, 14.13], [-10.06, 9.73, 14.13], [-5.05, 4.75, 14.25], [-7.54, 9.73, 14.25], [-9.41, 2.08, 14.85], [-8.22, 7.07, 14.85], [-6.33, 6.13, 15.31], [-6.27, 1.15, 15.31], [-8.79, 3.84, 15.68], [-8.84, 8.82, 15.68], [-5.7, 7.89, 16.14], [-6.89, 2.9, 16.14], [-10.06, 5.22, 16.74], [-7.57, 0.23, 16.74], [-7.54, 5.22, 16.86], [-5.05, 0.23, 16.86], [-8.22, 7.89, 17.46], [-9.41, 2.9, 17.46], [-6.27, 3.84, 17.92], [-6.33, 8.82, 17.92], [-8.84, 6.13, 18.28], [-8.79, 1.15, 18.28], [-6.89, 2.08, 18.75], [-5.7, 7.07, 18.75], [-7.61, 4.72, 19.33], [-10.04, 9.71, 19.34], [-5.09, 4.77, 19.48], [-7.52, 9.76, 19.49], [-9.42, 2.08, 20.08], [-8.18, 7.12, 20.01], [-6.37, 6.17, 20.51], [-6.27, 1.2, 20.55], [-8.8, 3.81, 20.93], [-8.76, 8.88, 20.93], [-5.54, 7.82, 21.42], [-6.95, 2.91, 21.42], [-0.11, 5.16, 22.06], [-7.52, 0.34, 22.02], [-7.64, 5.24, 21.95], [-4.97, 0.23, 22.02], [-7.9, 7.85, 22.57], [-9.62, 2.88, 22.82], [-6.49, 4.03, 23.34], [-6.2, 8.93, 23.2], [-8.96, 6.34, 23.23], [-8.67, 1.21, 23.64], [-7.14, 2.41, 24.2], [-5.08, 7.64, 24.19], [-7.99, 5.18, 24.48], [-0.11, 0.15, 24.53], [-7.84, 4.88, 45.24], [-5.56, 2.88, 45.24], [-8.22, 0.69, 44.01], [-5.18, 7.07, 44.01], [-0.51, 6.08, 44.33], [-2.8, 1.68, 44.32], [-6.7, 3.88, 44.4], [-3.36, 6.18, 43.84], [0.03, 1.58, 43.84], [-4.72, 1.03, 44.41], [-8.68, 6.73, 44.41], [-7.62, 2.8, 43.32], [-5.79, 4.97, 43.32], [-4.23, 8.93, 43.14], [-9.17, 8.8, 43.14], [-3.4, 3.79, 42.69], [0.08, 3.98, 42.69], [-1.78, 7.08, 42.74], [-1.54, 0.69, 42.74], [-4.79, 1.85, 42.43], [-8.61, 5.91, 42.43], [-7.2, 0.4, 42.07], [-6.21, 7.37, 42.07], [-1.74, 2.57, 41.81], [-1.59, 5.19, 41.81], [-9.93, 0.66, 41.12], [-3.47, 7.1, 41.12], [-6.87, 5.56, 41.14], [-6.53, 2.21, 41.14], [-8.68, 8.94, 41.09], [-4.72, 8.8, 41.09], [-9.16, 3.74, 40.73], [-4.24, 4.03, 40.73], [-2.74, 9.86, 40.33], [-0.58, 7.87, 40.32], [-3.42, 5.68, 39.48], [0.09, 2.09, 39.48], [-5.35, 1.35, 39.46], [-8.05, 6.42, 39.46], [-1.66, 8.87, 39.33], [-8.05, 1.35, 39.2], [-5.35, 6.42, 39.2], [0.09, 5.68, 39.18], [-3.42, 2.09, 39.18], [-2.68, 7.85, 38.3], [-0.65, 9.89, 38.3], [-9.17, 4.0, 37.97], [-4.23, 3.77, 37.97], [-8.52, 8.73, 37.55], [-4.88, 9.0, 37.55], [-6.86, 2.15, 37.5], [-6.54, 5.62, 37.5], [-9.77, 6.91, 37.34], [-3.63, 0.86, 37.34], [-1.79, 5.21, 36.82], [-1.54, 2.56, 36.82], [-6.82, 7.54, 36.75], [-6.58, 0.23, 36.75], [-4.73, 5.84, 36.23], [-8.67, 1.93, 36.23], [-1.82, 0.63, 36.07], [-1.5, 7.13, 36.07], [-3.48, 4.02, 36.03], [-9.92, 3.75, 36.03], [-4.14, 8.76, 35.6], [-9.26, 8.98, 35.6], [-7.72, 4.9, 35.27], [-5.68, 2.87, 35.27], [-8.46, 0.7, 34.39], [-4.95, 7.07, 34.39], [-0.32, 6.33, 34.37], [-3.01, 1.43, 34.37], [-6.7, 3.88, 34.24], [-3.01, 6.33, 34.12], [-0.32, 1.43, 34.11], [-4.94, 0.7, 34.09], [-8.46, 7.07, 34.09], [-7.72, 2.87, 33.21], [-5.68, 4.9, 33.21], [-4.14, 8.98, 32.88], [-9.26, 8.76, 32.88], [-3.48, 3.75, 32.46], [-9.92, 4.02, 32.46], [-1.82, 7.13, 32.41], [-1.5, 0.63, 32.41], [-4.73, 1.93, 32.25], [-8.67, 5.84, 32.25], [-6.82, 0.23, 31.73], [-6.58, 7.54, 31.73], [-1.79, 2.56, 31.66], [-1.54, 5.21, 31.66], [-9.77, 0.86, 31.14], [-3.63, 6.91, 31.15], [-6.86, 5.62, 30.98], [-6.54, 2.15, 30.98], [-8.52, 9.0, 30.94], [-4.88, 8.73, 30.94], [-9.2, 3.78, 30.52], [-4.3, 4.01, 30.58], [-2.56, 9.84, 30.27], [-0.59, 7.73, 30.14], [-3.52, 5.63, 29.25], [-0.01, 2.04, 29.37], [-5.42, 1.24, 29.39], [-8.05, 6.4, 29.15], [-1.57, 8.87, 29.2], [-8.11, 1.53, 28.98], [-5.43, 6.47, 29.09], [-10.01, 5.6, 29.13], [-3.61, 2.09, 29.0], [-2.62, 7.95, 28.13], [-0.5, 9.9, 28.26], [-8.82, 4.14, 27.73], [-4.61, 3.76, 28.01], [-8.45, 8.91, 26.36], [-4.83, 9.31, 26.33], [-7.21, 2.19, 27.17], [-6.66, 5.75, 27.47], [-0.33, 6.18, 26.98], [-3.71, 1.08, 27.01], [-3.58, 5.84, 26.79], [-1.59, 3.34, 26.98], [-6.9, 7.53, 26.51], [-6.77, 0.12, 27.03], [-5.18, 4.91, 24.58], [-9.06, 1.94, 26.0], [-1.46, 1.03, 26.07], [-2.02, 7.11, 26.16], [-3.67, 3.86, 26.0], [-9.91, 4.12, 25.96], [-2.63, 9.64, 24.62], [-7.67, 9.51, 24.53]], "largest_force_eV_per_A": 0.044}, "notes_on_the_results": {"warnings": ["HfO₂'s bare levels, and so the dipole, are those of its partly filled plane, and may be far from a real surface's. So may the line-up, where the crystals hardly bond.", "The joined cell has rearranged, moving an atom of O in Bi₁₂GeO₂₀ by 1.9 Å, and another search could end elsewhere.", "The crystals have begun to react or mix, and the values include that. These atoms have lost at least half of their shortest bonds to their own crystal, and are bonded to the other: 1 O of Bi₁₂GeO₂₀ (from Bi to Hf).", "Alone, the slab of Bi₁₂GeO₂₀ has rearranged, moving an atom of O by 1.9 Å. Its bare levels are that slab's, and the work is measured against it.", "The comparison with measurements had no search of the whole zone, and took every spin–orbit shift from r²SCAN, so it doesn't test how the edges of Bi₁₂GeO₂₀ are found here."]}, "run_times": ["structure search with the learned potential PET-MAD and D3 (300 atoms): 1,461 s on 16 vCPUs (Intel Xeon).", "r²SCAN+rVV10 potentials and edges of a bulk crystal in our DFT code, 2 runs (24 to 33 atoms): 10 to 12 s each on 16 vCPUs (AMD EPYC, Intel Xeon).", "HSE06 band edges of a bulk crystal in our DFT code, 2 runs (24 to 33 atoms): 19 to 25 s each on 60 vCPUs (AMD EPYC).", "r²SCAN+rVV10 relaxation of a slab in our DFT code, 5 runs (132 to 300 atoms): 128 to 3,116 s each on 16 vCPUs (AMD EPYC, Intel Xeon).", "r²SCAN+rVV10 single point of a slab in our DFT code, 5 runs (132 to 300 atoms): 68 to 689 s each on 16 vCPUs (Intel Xeon).", "HSE06 band edges of HfO₂, at listed points and over the zone, in our DFT code (24 atoms): 34 s on 16 vCPUs (AMD EPYC).", "HSE06 band edges of Bi₁₂GeO₂₀, at listed points and over the zone, in our DFT code (33 atoms): 41 s on 16 vCPUs (AMD EPYC).", "HSE06 band edges of Bi₁₂GeO₂₀ over the zone, without and with spin–orbit coupling, each started from r²SCAN, in our DFT code (33 atoms): 782 s on 16 vCPUs (Intel Xeon)."]}